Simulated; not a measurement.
{"formula": "KH3Cl4", "space_group": "R-3c", "property": "orbital make-up of the electronic states", "method": {"name": "r²SCAN, with Löwdin's projections of the states", "program": "our DFT code", "known_error": "In our tests on 61 crystals, our DFT code and VASP agreed within 0.05 eV on a centre and 1 point on a share nine times in ten, but another choice of orbitals often changes a share by 10 to 60% of itself, and typically moves a centre by 0.1 eV, or by 0.3 for an early metal's d and 0.7 for a metal's p."}, "notes": ["Our DFT code projects the states on free atoms' orbitals, made orthogonal by Löwdin's method, and our own script averages over energy, so counts and shares are approximate.", "A shell's centre is the mean energy of the middle 80% of its filled states, over all its element's atoms, and its marks are the means around their 10% and 90% points. Its count includes its share of the bonds, so a formally empty shell has one too.", "Energies are from the valence-band top, and states are counted down to −12 eV, or −17 for K 3p and Cl 3p. A shell may have gaps between its marks, so its centre is a mean and needn't be a level. Weight in a distant band can pull a mark far out, and the centre too.", "The shares of the highest filled and the lowest empty state are means over any states that are degenerate with them. Those within 0.3 eV can differ, since a flatter band nearby can outweigh that state.", "The remaining notes are on the crystal's structure and ground state.", "The gap of a halide in r²SCAN is typically 25 to 35% too narrow, by our tests."], "caution": "Some of these results are doubtful; see the notes after them.", "structure": {"cell": {"a": 9.597, "c": 12.838}, "sites": [["K", "6b", 0, 0, 0], ["H", "18e", 0.2056, 0, 0.25], ["Cl", "6a", 0, 0, 0.25], ["Cl", "18e", 0.3453, 0, 0.25]], "relaxed_in": "r²SCAN", "starting_structure": "a guess, made by putting other elements into another crystal's structure, and relaxing or resizing it with learned potentials"}, "values": {"filled_shells": {"K 3p": {"electrons_per_atom": 6.0, "centre_eV": -11.09, "lower_mark_eV": -11.1, "upper_mark_eV": -11.0}, "H 1s": {"electrons_per_atom": 0.5, "centre_eV": -4.53, "lower_mark_eV": -4.8, "upper_mark_eV": -3.9}, "Cl 3p": {"electrons_per_atom": 5.5, "centre_eV": -1.12, "lower_mark_eV": -4.5, "upper_mark_eV": -0.1}}, "shares_within_0.3_eV_of_the_valence_band_top_percent": {"Cl 3p": 99, "the rest": 1}, "shares_within_0.3_eV_of_the_conduction_band_bottom_percent": {"H 1s": 18, "Cl 3p": 7, "the rest": 74}, "shares_of_the_highest_filled_state_percent": {"Cl 3p": 99}, "shares_of_the_lowest_empty_state_percent": {"H 1s": 17, "Cl 3p": 5, "the rest": 78}}, "ground_state": {"method": "r²SCAN", "program": "our DFT code", "energy_above_hull_meV_per_atom": 0, "magnetic_order": "none"}, "notes_on_the_results": {"notes": ["The highest energy at which K 3p holds most of the states is −10.98 eV, and the next band begins 6.10 eV above that.", "The rest of the states lies in shells that aren't named, such as most elements' outer s, or in no orbital, as between the atoms. At the conduction-band bottom it is so large that the named shells are a poor description. Most metals' empty p shells aren't projected on, so their neighbours' counts and shares take in part of that weight.", "The remaining notes are on the crystal's structure and ground state.", "The crystal's relaxation began in space group R3c with 16 atoms in the primitive cell, and ended within 0.03 Å of the higher symmetry of space group R-3c."]}, "run_times": {"this_property": ["Our DFT code, r²SCAN single point with density of states (16 atoms, 4×4×4 k-mesh, 8×8×8 k-mesh for the density of states): 11 s on 16 vCPUs (AMD EPYC)."]}}